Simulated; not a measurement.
{"title": "Ordered monolayers of R–SH (R = octyl) on bare β-Ga₂O₃(010)", "method": "Plane-wave PAW DFT in VASP 6.6.1, at 0 K with no vibrations. rev-vdW-DF2 relaxed the structures, and r²SCAN+rVV10, optB88-vdW and BEEF-vdW are single points on those. The three vdW-DFs use VASP's recommended PAW datasets at 500 eV, and r²SCAN+rVV10 harder ones at 600 eV. The single points have real-space projectors, a dipole correction and on a metal a finer mesh of k-points than the relaxations. Smearing is Gaussian, of 0.15 eV on a metal and otherwise 0.03, and energies are extrapolated to none. At each density, rigid molecules with extended chains were packed from random starts, the learned potential PET-MAD-S with D3 relaxed and varied the best of those, and DFT relaxed the lowest few. The free molecule is the lowest of up to four conformers, with its chain extended. A second search on the potential began from the lowest arrangements of the heads and their protons that it had found with ethyl tails. Where a layer seemed to lie too high it had a further start, which was built from a like layer with another tail or on a like face, or came from a longer search on the potential.", "known_errors": "This kind of calculation missed our marks against measured monolayers, each of which was compared at its measured density, or else at the one with the lowest energy per molecule. For 33 layers the change of work function was off by 0.5 to 0.6 eV (69 to 87%, by the functional), mostly too negative, which is about as poor as guessing one value. Only 8 of those were measured from a clean face, and there rev-vdW-DF2 was off by 0.4 eV (56%). The tilts of 22 were off by 23° (109%), mostly too large. The thicknesses of 13 were off by 18%, and the densities of 18 by 19%, both mostly too small. The energies are unchecked. A second, harder search of 55 random layers found a packing over 0.1 eV lower for 3 of them, by up to 0.3 eV (16%). It moved their changes of work function, which depend strongly on the packing, by about 0.14 eV (12%) on average, and by up to 1.6 eV. Finer k-points moved 16 layers' energies by at most 0.02 eV (0.3% on average). The layer is a perfect crystal with at most three molecules in its cell, on a flat face. So small a cell can space the heads unevenly, which overstates a layer's crowding. A real layer has disordered chains, domains and pinholes, and may rebuild the face, as thiolates do on Cu, Ag and Au by binding adatoms. The search started from the stated form of the head, with acidic protons free to move, so another form may be lower. No barrier to forming the layer, or to its falling apart, was calculated. The energies leave out the entropy that a gas loses on binding, and any solvent, so they don't by themselves say which density forms. ", "face": {"name": "bare β-Ga₂O₃(010)", "made": "The slab was cut from the bulk crystal, with 6 planes, of which the lowest 2 are held. Its back is bare and relaxed. It keeps the lattice constants of r²SCAN+rVV10, and was relaxed again in each layer's own cell.", "known_error": "The values are for the face as it was prepared, unless a doubt says otherwise. "}, "molecule": {"formula": "C₈H₁₈S", "smiles": "SCCCCCCCC", "R": "octyl"}, "equation": "R–SH → RS* + H*", "notation": "* marks what is on the face, and a negative energy is downhill from the clean face and the gas. The H* is on one of the face's anions. A tilt is from the face's normal, and the thickness runs from the clean face's highest atom to each molecule's highest, both other than H, and is averaged over the cell's molecules. The change of work function is that of the vacuum level over the face, against that under the slab. It leaves out band bending.", "layers": [{"molecules_per_nm²": 4.37, "area_per_molecule_Å²": 22.9, "molecules_in_the_cell": 3, "k_points": "2×3", "energy_per_area_in_rev-vdW-DF2_eV_per_nm²": -11.2, "tilt_of_each_tail_degrees": [47, 34, 33], "thickness_Å": 9.9, "gauche_bonds_within_the_cell's_tails": 0, "each_molecule's_bonds_to_the_face_Å": ["S–Ga 2.32, S–Ga 2.58", "S–Ga 2.26", "S–Ga 2.30, S–Ga 2.39"], "packings_relaxed_with_the_potential": 436, "DFT's_other_packings_above_it_eV_per_molecule": [0.08, 0.16, 0.29], "notes_on_the_results": {"doubts": ["One of the face's Ga has moved by 2.7 Å under the layer, and the values include that change of the face."]}}, {"molecules_per_nm²": 2.91, "area_per_molecule_Å²": 34.4, "molecules_in_the_cell": 2, "k_points": "2×3", "energy_per_area_in_rev-vdW-DF2_eV_per_nm²": -8.3, "tilt_of_each_tail_degrees": [57, 59], "thickness_Å": 7.3, "gauche_bonds_within_the_cell's_tails": 0, "each_molecule's_bonds_to_the_face_Å": ["S–Ga 2.26", "S–Ga 2.31, S–Ga 2.42"], "packings_relaxed_with_the_potential": 385, "DFT's_other_packings_above_it_eV_per_molecule": [0.03, 0.12, 0.15]}, {"molecules_per_nm²": 1.46, "area_per_molecule_Å²": 68.7, "molecules_in_the_cell": 1, "k_points": "2×3", "energy_per_area_in_rev-vdW-DF2_eV_per_nm²": -5.0, "tilt_of_each_tail_degrees": [87], "thickness_Å": 3.7, "gauche_bonds_within_the_cell's_tails": 0, "each_molecule's_bonds_to_the_face_Å": ["S–Ga 2.33, S–Ga 2.45"], "packings_relaxed_with_the_potential": 215, "DFT's_other_packings_above_it_eV_per_molecule": [0.01, 0.04]}], "between_the_densities": {"molecules_per_nm²_with_the_lowest_energy_per_molecule": {"rev-vdW-DF2": 1.46, "r²SCAN+rVV10": 1.46, "optB88-vdW": 1.46, "BEEF-vdW": 1.46}, "one_density_is_within_0.05_eV_of_the_lowest_in_every_method": true, "energy_of_each_added_molecule_eV": {"from 1.46 to 2.91 per nm²": {"rev-vdW-DF2": -2.3, "r²SCAN+rVV10": -2.5, "optB88-vdW": -2.5, "BEEF-vdW": -1.9}, "from 2.91 to 4.37 per nm²": {"rev-vdW-DF2": -2.0, "r²SCAN+rVV10": -2.1, "optB88-vdW": -2.4, "BEEF-vdW": -1.5}}, "note": "An added molecule's energy is a small difference between two layers, which magnifies their errors several times."}, "structure_of_one_layer": {"molecules_per_nm²": 4.37, "cell_Å": [[2.884, 11.854, 0.0], [-5.797, 0.0, 0.0], [0.0, 0.0, 36.0]], "atoms_Å": ["Ga -2.88 7.38 1.37 held", "Ga -0.05 4.48 1.37 held", "Ga 1.46 10.06 1.40 held", "Ga -4.38 1.80 1.40 held", "O -1.26 7.88 1.00 held", "O -1.66 3.98 1.00 held", "O 1.37 8.22 1.04 held", "O -4.30 3.64 1.04 held", "O -4.34 0.07 1.01 held", "O 1.42 11.79 1.01 held", "Ga -1.46 0.98 2.49 held", "Ga -1.47 10.88 2.49 held", "Ga -2.79 4.06 2.47 held", "Ga -0.13 7.80 2.47 held", "O 0.07 2.01 2.72 held", "O -2.99 9.85 2.72 held", "O -2.98 2.07 2.68 held", "O 0.05 9.79 2.68 held", "O 0.10 5.85 2.57 held", "O -3.03 6.01 2.57 held", "Ga -2.93 6.91 4.23", "Ga -0.02 4.89 4.20", "Ga 1.57 9.95 4.25", "Ga -4.46 1.92 4.26", "O -1.32 7.80 4.09", "O -1.68 4.10 4.16", "O 1.31 7.97 4.15", "O -4.24 3.89 4.14", "O -4.31 -0.01 4.14", "O -1.50 0.01 4.12", "Ga -1.48 1.04 5.65", "Ga -1.43 10.84 5.69", "Ga -2.86 4.04 5.75", "Ga -0.13 7.85 5.60", "O 0.10 1.95 5.72", "O -3.00 9.87 5.74", "O -3.04 2.06 5.73", "O 0.15 9.82 5.70", "O 0.05 5.95 5.71", "O -2.93 5.97 5.83", "Ga -2.87 6.97 7.40", "Ga 0.09 4.95 7.26", "Ga 1.61 9.98 7.27", "Ga -4.57 1.94 7.33", "O -1.30 7.94 7.20", "O -1.53 4.02 7.30", "O 1.37 7.99 7.22", "O -4.27 3.85 7.14", "O -1.40 11.83 7.27", "O -1.46 0.02 7.23", "Ga -1.58 2.83 8.72", "Ga -1.20 10.91 8.87", "Ga -1.54 5.92 9.96", "Ga -0.00 7.92 8.58", "O -0.17 1.70 8.65", "O -2.82 9.88 8.77", "O -3.23 2.03 8.80", "O 0.28 9.79 8.75", "O -0.04 5.98 8.81", "O -3.06 6.36 9.11", "S -0.71 7.78 11.06", "C 0.78 7.01 11.84", "C 1.60 8.01 12.66", "C 2.57 7.27 13.59", "C 3.44 8.19 14.44", "C 4.41 7.43 15.34", "C 5.29 8.33 16.21", "C 6.30 7.55 17.06", "C 7.17 8.44 17.95", "H 1.39 6.55 11.05", "H 0.40 6.23 12.51", "H 0.93 8.65 13.27", "H 2.17 8.68 11.99", "H 1.99 6.60 14.26", "H 3.22 6.61 12.99", "H 4.01 8.87 13.77", "H 2.79 8.84 15.06", "H 3.84 6.74 15.99", "H 5.06 6.79 14.71", "H 4.65 8.93 16.88", "H 5.83 9.05 15.57", "H 6.95 6.96 16.38", "H 5.77 6.81 17.68", "H 7.72 9.18 17.35", "H 6.55 8.98 18.68", "H 7.91 7.85 18.51", "S -4.06 0.00 10.92", "C -2.34 -0.33 11.49", "C -2.25 -0.07 13.00", "C -0.82 -0.14 13.54", "C -0.76 0.07 15.06", "C 0.66 0.08 15.62", "C 0.72 0.31 17.13", "C 2.15 0.36 17.68", "C 2.21 0.63 19.18", "H -1.64 0.31 10.93", "H -2.09 -1.38 11.26", "H -2.90 -0.79 13.53", "H -2.67 0.93 13.21", "H -0.36 -1.11 13.28", "H -0.20 0.63 13.04", "H -1.26 1.02 15.32", "H -1.35 -0.72 15.56", "H 1.16 -0.88 15.38", "H 1.25 0.86 15.10", "H 0.15 -0.48 17.66", "H 0.21 1.27 17.37", "H 2.72 1.14 17.14", "H 2.66 -0.59 17.45", "H 1.72 1.58 19.44", "H 1.70 -0.17 19.75", "H 3.25 0.68 19.54", "S -1.67 3.82 10.89", "C 0.02 3.51 11.56", "C -0.01 3.64 13.08", "C 1.39 3.55 13.69", "C 1.39 3.81 15.19", "C 2.79 3.76 15.80", "C 2.84 4.12 17.28", "C 4.24 3.98 17.88", "C 4.34 4.44 19.33", "H 0.73 4.21 11.08", "H 0.30 2.49 11.23", "H -0.66 2.86 13.50", "H -0.47 4.61 13.36", "H 1.82 2.55 13.48", "H 2.06 4.28 13.19", "H 0.94 4.81 15.39", "H 0.74 3.08 15.70", "H 3.22 2.75 15.65", "H 3.46 4.45 15.24", "H 2.13 3.48 17.84", "H 2.48 5.16 17.42", "H 4.95 4.56 17.26", "H 4.56 2.93 17.80", "H 4.06 5.51 19.43", "H 3.66 3.87 19.98", "H 5.36 4.32 19.73", "H -3.52 1.57 9.63", "H -3.36 9.96 9.58", "H -0.89 0.56 7.91"]}, "run_times": ["rev-vdW-DF2 relaxation of a molecule in VASP, with the learned potential PET-MAD-S choosing the steps, 2 runs (27 atoms): 268 to 273 s each on 32 vCPUs (AMD EPYC).", "single points of a molecule in VASP, in rev-vdW-DF2, optB88-vdW, BEEF-vdW (27 atoms): 271 s on 32 vCPUs (AMD EPYC).", "single points of a molecule in VASP, in r²SCAN+rVV10 (27 atoms): 659 s on 32 vCPUs (AMD EPYC).", "search over packings with the learned potential PET-MAD-S and D3, 12 runs (78 to 141 atoms): 316 to 1,429 s each on 32 vCPUs (AMD EPYC, Intel Xeon).", "rev-vdW-DF2 relaxation in VASP, with the learned potential PET-MAD-S choosing the steps, 15 runs (60 to 141 atoms): 510 to 3,742 s each on 32 vCPUs (AMD EPYC, Intel Xeon).", "single points in VASP, in rev-vdW-DF2, optB88-vdW, BEEF-vdW, 4 runs (60 to 141 atoms): 710 to 4,105 s each on 32 vCPUs (AMD EPYC, Intel Xeon).", "single points in VASP, in r²SCAN+rVV10, 4 runs (60 to 141 atoms): 2,019 to 4,198 s each on 32 vCPUs (AMD EPYC, Intel Xeon).", "single points in VASP, in rev-vdW-DF2, with spin, 3 runs (87 to 141 atoms): 734 to 784 s each on 32 vCPUs (AMD EPYC, Intel Xeon).", "search over packings with the learned potential PET-MAD-S and D3, 6 runs (69 to 87 atoms): 162 to 628 s each on 16 vCPUs (AMD EPYC, Intel Xeon)."]}